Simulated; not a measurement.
{"series": "Adsorption of AlMe3 on H-ended (100) faces, beyond DFT", "what_changes": "the semiconductor", "about": "These values are gathered from the members' own records, and the series may have further members that aren't given here. A pair of members is compared in the methods that have both. The methods disagree on it if two put it in opposite orders, each by more than any stated margin, and it's otherwise too close to tell if one is within that margin. Signs are counted likewise. A percentage is null where the mean size is within the margin. Agreement between methods doesn't show that they're right.", "quantities": [{"quantity": "adsorption energy, in eV", "methods_and_checks": ["Plane-wave PAW DFT, with one adsorbate in a periodic slab's cell. A learned potential proposed the poses, r²SCAN+rVV10 relaxed the best, and the other functionals took its lowest structure, which they relaxed again on metals and left as it was elsewhere, so another form may be lower in them. Each value is for the lowest structure found in which the adsorbate stays whole, counted from the clean slab and the free adsorbate, and is negative for binding. A member that reacted in every start, or in effect in its lowest structure, is missing. Reactions weren't searched for and no barrier was calculated, so a member with no remark on a lower product may be only metastable too. Members can also differ in their cell, as each one's coverage shows, and unlike surfaces in their slab's thickness and in how fully they're ended. The methods beyond DFT are single points on r²SCAN+rVV10's structures. The RPA takes the whole slab and PBEsol's orbitals, and rSE adds renormalised single excitations. A CCSD(T)-corrected value is RPA+rSE's on the slab, or failing that r²SCAN+rVV10's, plus CCSD(T)'s difference from it on a capped cluster."], "members": [{"member": "Si(100)-(2×1), with one H on each dimer atom", "note": "0.8 per nm²; Al partly bonded to the surface's H at 2.00 Å; counted from the monomer, though its vapour can be largely dimers; in r²SCAN+rVV10 its class is unchecked against measurements; in CCSD(T) its class is unchecked against measurements", "CCSD(T)-corrected": -0.49, "RPA+rSE": -0.53, "RPA": -0.38, "r²SCAN+rVV10": -0.51, "rev-vdW-DF2": -0.49, "RPBE-D3": -0.44, "HSE06-D3": -0.64, "ωB97M-V": -0.58}, {"member": "Si₀.₅Ge₀.₅(100)-(2×1), with one H on each dimer atom", "note": "0.8 per nm²; Al partly bonded to the surface's H at 1.98 Å; counted from the monomer, though its vapour can be largely dimers; the search also met a lower product of a reaction, at -0.95 eV in r²SCAN+rVV10; in r²SCAN+rVV10 its class is unchecked against measurements; in RPA+rSE its class is unchecked against measurements", "RPA+rSE": -0.57, "RPA": -0.42, "r²SCAN+rVV10": -0.55, "rev-vdW-DF2": -0.51, "RPBE-D3": -0.48, "HSE06-D3": -0.68, "ωB97M-V": -0.61}, {"member": "Ge(100)-(2×1), with one H on each dimer atom", "note": "0.8 per nm²; Al partly bonded to the surface's H at 1.98 Å; counted from the monomer, though its vapour can be largely dimers; in r²SCAN+rVV10 its class is unchecked against measurements; in RPA+rSE its class is unchecked against measurements", "RPA+rSE": -0.6, "RPA": -0.45, "r²SCAN+rVV10": -0.58, "rev-vdW-DF2": -0.51, "RPBE-D3": -0.5, "HSE06-D3": -0.71, "ωB97M-V": -0.62}], "agreement": {"margin": 0.05, "all methods": {"on_each_member's_sign": {"agree": 3, "disagree": 0}, "on_each_pair's_order": {"agree": 0, "disagree": 0, "too_close_to_tell": 3}}, "RPA against RPA+rSE": {"on_each_member's_sign": {"agree": 3, "disagree": 0}, "on_each_pair's_order": {"agree": 1, "disagree": 0, "too_close_to_tell": 2}, "mean_difference": 0.15, "mean_absolute_difference_as_percent_of_the_mean_size": 26.5, "mean_absolute_difference_in_changes_between_members_as_percent_of_their_mean_size": null}, "r²SCAN+rVV10 against RPA+rSE": {"on_each_member's_sign": {"agree": 3, "disagree": 0}, "on_each_pair's_order": {"agree": 1, "disagree": 0, "too_close_to_tell": 2}, "mean_difference": 0.02, "mean_absolute_difference_as_percent_of_the_mean_size": 3.5, "mean_absolute_difference_in_changes_between_members_as_percent_of_their_mean_size": null}, "rev-vdW-DF2 against RPA+rSE": {"on_each_member's_sign": {"agree": 3, "disagree": 0}, "on_each_pair's_order": {"agree": 0, "disagree": 0, "too_close_to_tell": 3}, "mean_difference": 0.0633, "mean_absolute_difference_as_percent_of_the_mean_size": 11.2, "mean_absolute_difference_in_changes_between_members_as_percent_of_their_mean_size": null}, "RPBE-D3 against RPA+rSE": {"on_each_member's_sign": {"agree": 3, "disagree": 0}, "on_each_pair's_order": {"agree": 1, "disagree": 0, "too_close_to_tell": 2}, "mean_difference": 0.0933, "mean_absolute_difference_as_percent_of_the_mean_size": 16.5, "mean_absolute_difference_in_changes_between_members_as_percent_of_their_mean_size": null}, "HSE06-D3 against RPA+rSE": {"on_each_member's_sign": {"agree": 3, "disagree": 0}, "on_each_pair's_order": {"agree": 1, "disagree": 0, "too_close_to_tell": 2}, "mean_difference": -0.11, "mean_absolute_difference_as_percent_of_the_mean_size": 19.4, "mean_absolute_difference_in_changes_between_members_as_percent_of_their_mean_size": null}, "ωB97M-V against RPA+rSE": {"on_each_member's_sign": {"agree": 3, "disagree": 0}, "on_each_pair's_order": {"agree": 0, "disagree": 0, "too_close_to_tell": 3}, "mean_difference": -0.0367, "mean_absolute_difference_as_percent_of_the_mean_size": 6.5, "mean_absolute_difference_in_changes_between_members_as_percent_of_their_mean_size": null}}}]}